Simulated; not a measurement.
{"reaction": "InCl3 + SiCl3 → InCl2 + SiCl4", "what": "Abstraction in the gas: SiCl3 takes Cl from In.", "about": "One reaction of two uncharged molecules in the gas. The first is a precursor for atomic layer or chemical vapour deposition, a fragment of one or the product of its earlier exchanges, and the other a co-reactant, etchant, by-product or radical that it may meet. Such reactions run where doses overlap, and are only analogues of those on a surface. The reaction was listed by rule, so the same pair may react faster in another way, and its molecules may never have been made. Each is taken as a monomer, though some, such as BH3 and many of Al's, dimerise. Formulas show which atoms are joined, and no multiple bonds.", "method": {"program": "PySCF 2.15.1, in Gaussian basis sets with density fitting. Elements beyond Kr have scalar-relativistic core potentials, and lighter ones no relativity.", "search": "The learned potential OrbMol-v2 searched each molecule's shapes, conformers and spins. It sought the path from random guesses with the bonds half made, and by drawing the free molecules together, and followed each saddle down on both sides. Isomers of one complex are taken to interconvert freely.", "structures": "The lowest few forms of each molecule and the lowest path's saddles were relaxed in ωB97X-D3(BJ), in def2-TZVP with def2-SVP on C and H. So were that path's intermediates, and the reactants' complex and the deepest one where the potential binds them by over 34 kJ/mol, in one whole spin. That functional also gave the harmonic vibrations (by finite differences), the dipoles, the Mayer bond orders and the Hirshfeld charges, whose free atoms are spherical, spin-restricted Hartree–Fock ones.", "energies": "Single points on those structures in def2-TZVPD, with no counterpoise correction. ωB97M-V is the main method, and each molecule has the spin that is lowest in it. Open shells are unrestricted, and so is a singlet saddle, pair's complex or molecule with a partly filled d shell, where ωB97X-D3(BJ) finds that lower. Those states were tested for stability only in that functional, from which the others start. The d⁰ molecules of Cr, Ru and Os were tested too, unless a doubt says otherwise, but are taken as open shells only where all four functionals prefer that by 8 kJ/mol or more, since exact exchange favours it. Other singlet molecules are restricted and untested. r²SCAN has no exact exchange, and usually puts barriers too low. Spin–orbit coupling is left out, but for the levels of free O, OH and halogen atoms, which are from separate first-order PBE0 runs in our DFT code.", "CCSD(T)": "On restricted Hartree–Fock orbitals with a frozen core, in def2-TZVPP, plus MP2's change on going to def2-QZVPP. It isn't extrapolated to a complete basis. Transition metals' outer s and p shells, and the d shells of Ga to Br and In to I, are correlated in these valence bases with no counterpoise correction, which overbinds their saddles and complexes (by up to 26 kJ/mol, or 39%, in a few tests in MP2).", "thermal_terms": "Ideal gases at 1 bar, of rigid rotors with unscaled harmonic vibrations, each in one conformer. The entropy of modes under about 100 cm⁻¹ is damped by Grimme's formula. All the methods share these terms."}, "known_errors": ["Against measurements on small molecules, ωB97M-V missed three of our five marks. Its reaction enthalpies are off by 7 kJ/mol on average (8%) in 27 cases with no transition metal, which passed, and by 20 (24%) in 14 with one, which missed. Its 16 rates of abstraction are off threefold on average, which passed. Its 12 other rates are off twentyfold, and their changes between like cases by 106%, which missed. The worst are its only two of transition metals: Ti(NMe2)4 with NH3 is ten million times too slow, for no known reason, and Fe(CO)4 with H2, which changes spin, 20,000 times too fast. Its 20 activation energies are off by 7 kJ/mol (42%), which missed. In that order CCSD(T), which lacks that Ti case, is off by 6%, 16%, elevenfold, eightfold and 21%. Four more cases have no calculated rate. Nearly all the rates are of silanes and germanes, and none is of Mo, W, Ru, Rh or Ir, nor of an exchange between centres, a silylation, an addition to an oxo or a transfer of O.", "In 47 random cases with a rate, most of them small, a separate search from other random starts gave one over ten times higher in 1 (2%), by 300,000 times, and over ten times lower in 2.", "DFT refines only the potential's lowest saddle for a stage, unless that fails. "], "molecules": {"InCl3": {"spin": "singlet", "reacting_bonds": ["In–Cl 2.28 Å, order 1.06"], "charges_e": ["In +0.67"], "dipole_D": 0.01, "symmetry_number": 6}, "SiCl3": {"spin": "doublet", "dipole_D": 0.59, "symmetry_number": 3}, "InCl2": {"spin": "doublet", "charges_e": ["In +0.52"], "dipole_D": 2.73, "symmetry_number": 2}, "SiCl4": {"spin": "singlet", "reacting_bonds": ["Si–Cl 2.02 Å, order 1.25"], "charges_e": ["Si +0.34"], "dipole_D": 0.01, "symmetry_number": 12}}, "reaction_enthalpy_at_298_K_kJ_mol": {"ωB97M-V": -103.8, "PW6B95-D3(BJ)": -99.7, "PBE0-D3(BJ)": -95.9, "r²SCAN-D4": -94.5, "CCSD(T)": -94.4, "range": "9.4 kJ/mol, 10% of their mean size", "signs": "agree"}, "of_which_zero_point_kJ_mol": 2.1, "reaction_entropy_at_298_K_J_mol_K": -13.0, "ωB97M-V_reaction_free_energy_at_1_bar_kJ_mol": {"100 °C": -99.2, "200 °C": -98.3, "300 °C": -97.4, "400 °C": -96.5}, "paths": [{"whole_spin": "doublet", "tries": 288, "path": "The lowest found, which DFT didn't confirm whole, so it has no rate. A lower one may exist.", "stages": [{"no_saddle_in_DFT": "The potential has one between the reactants' complex and the products' complex. DFT converged one from it, but its descents didn't reach those minima.", "electronic_energy_of_the_potentials_saddle_over_the_free_reactants_kJ_mol": {"ωB97M-V": -21.3, "PW6B95-D3(BJ)": -25.6, "PBE0-D3(BJ)": -27.6, "r²SCAN-D4": -27.2, "range": "6.3 kJ/mol, 25% of their mean size", "signs": "agree"}}], "lowest_complexes_found": [{"what": "the reactants' complex", "enthalpy_over_the_free_reactants_at_298_K_kJ_mol": {"ωB97M-V": -35.7, "PW6B95-D3(BJ)": -33.2, "PBE0-D3(BJ)": -34.3, "r²SCAN-D4": -34.0, "range": "2.5 kJ/mol, 7% of their mean size", "signs": "agree"}, "entropy_at_298_K_J_mol_K": -148.3, "parting": ["In–Cl 2.33 Å, order 0.88"], "forming": ["Si–Cl 3.07 Å, order 0.15"], "other_bonds_between_the_two": ["In–Cl 2.66 Å, order 0.32"], "charge_on_the_first_reactants_atoms_e": -0.16, "spin_on_them": 0.08}]}], "run_times": ["search over shapes, conformers and spins, with the learned potential OrbMol-v2, 4 runs (3 to 5 atoms): 10 to 13 s each on 4 vCPUs (AMD EPYC, Intel Xeon).", "ωB97X-D3(BJ) relaxations and vibrations, and single points in four functionals, in PySCF, 2 runs (4 to 5 atoms): 74 to 105 s each on 8 vCPUs (AMD EPYC).", "ωB97X-D3(BJ) relaxations and vibrations, and single points in four functionals, in PySCF, 2 runs (3 to 4 atoms): 104 to 217 s each on 4 vCPUs (AMD EPYC).", "search for a reaction's path, with the learned potential OrbMol-v2, 2 runs (8 atoms): 126 to 336 s each on 16 vCPUs (AMD EPYC).", "ωB97X-D3(BJ) saddle search and vibrations, and single points in four functionals, in PySCF (8 atoms): 6,260 s on 16 vCPUs (AMD EPYC).", "ωB97X-D3(BJ) relaxation of a complex, its vibrations, and single points in four functionals, in PySCF (8 atoms): 1,286 s on 16 vCPUs (AMD EPYC).", "CCSD(T) in a triple-zeta basis, and MP2 in that and a quadruple-zeta one, in PySCF, 4 runs (3 to 5 atoms): 120 to 302 s each on 8 vCPUs (AMD EPYC)."]}